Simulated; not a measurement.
{"material": "P6₃/mmc Ti₃AlC₂(0001) on I4₁/amd GdVO₄(110)", "family": "metals on semiconductors and insulators", "design": {"substrate": "GdVO4", "film": "Ti3AlC2", "fit": 1}, "method": "One abrupt interface between two stoichiometric slabs in vacuum, at 0 K, with the film strained to the substrate. Indices are on the axes of each space group's standard setting. Each crystal was relaxed beforehand in r²SCAN+rVV10 in VASP. The learned potential PET-MAD ranked its faces and endings, and with D3 chose the arrangement, and but for magnetic metals and some other magnets set the film's thinning and inner displacements and each slab's far face, which DFT holds as they are. r²SCAN+rVV10 in our DFT code (PAW, 480 eV, dipole correction) relaxed up to 6 Å on each side of the interface, and the same atoms of each slab alone, for up to three pairs of endings. The values are those of the pair with the highest work of separation less the cost of its two cuts, which is the potential's less what the bare slabs gain in DFT. Band edges are those of the unstrained bulk crystals in HSE06, plus any spin–orbit shift from r²SCAN in VASP, lined up by the atoms' potentials in each slab's middle, and followed to the interface along any field there.", "check_against_measurements": {"summary": "The barriers were compared with published measurements on 249 pairs, whatever face was measured and with a pair's two barriers related by its measured gap, and were 0.45 eV off for electrons and 0.53 for holes (root mean square), with the largest misses on wide gaps. Their differences between two substrates under one metal beat predicting none, though for electrons only narrowly without the gaps of over 5 eV, but those between two metals on one substrate didn't: they were 0.44 eV off against 0.38, though 70% of those measured at 0.2 eV or more had the right sign. The works were compared with those of 62 pairs, mostly from liquid drops on ceramics or glass and then raised by 28% (the median by which the solid metals' calculated surface energies exceed their liquids' measured surface tensions), and were 0.76 J/m² too high on average, most of all on nitrides, SiC and diamond, and their differences were worse than predicting none (1.04 against 0.54 J/m²). The dipole is unchecked. Where two metals' barriers were calculated to differ by 0.65 eV or more, the measured difference was typically a third of that, so a ranking of metals is the calculation's, and may not hold in real contacts. The 25 electron barriers that were calculated at 0.6 eV or less, with 1.5 eV or more for holes, were 0.5 eV too low on average. About a fifth of the library was added after this comparison: most of its magnets, ordered alloys and semimetals, every crystal of over 24 atoms, and those with Pr, Nd or a noble gas. Eleven electron barriers with those metals, seven of them Cr's, were then 0.77 eV off, or 0.43 without Cr on BN, which was 2.2 eV too low. Three more were stopped unfinished.", "properties": {"electron barrier": {"bar": "missed, with an error in a change of substrate of 0.63 eV, against a bar of 0.40 and 1.31 for predicting no change", "least_change_taken_as_resolved": "0.65 eV"}, "hole barrier": {"bar": "missed, with an error in a change of substrate of 0.80 eV, against a bar of 0.40 and 1.71 for predicting no change", "least_change_taken_as_resolved": "0.8 eV"}}, "failed": {"a barrier's change between two metals on one substrate": "an error of 0.44 eV, against a bar of 0.40 and 0.38 for predicting no change", "work of separation": "an error in a change of 1.04 J/m², against a bar of 0.45 and 0.54 for predicting no change"}}, "known_limit": "Against measurements of liquid metals on crystals with a gap, this method's works of separation did worse than predicting no change. They are those of ideal, clean faces, and can be many times the measured ones, above all on diamond, SiC and nitrides. Where our DFT code holds a lanthanide's 4f shell in the core, it uses pslibrary's PAW files with an added f projector. That projector was set by agreement with VASP, so a repeat in VASP isn't wholly independent.", "warnings": ["The 4f electrons of Gd are held in the core, as for a trivalent atom, by pslibrary's PAW files with an added f projector that was set by agreement with VASP.", "Nothing tests how far the two crystals would react in time, or whether this interface could be grown. Other faces, endings or oxygen contents can give very different values."], "caution": "Some of these results are doubtful; see the notes after them.", "substrate": {"formula": "GdVO4", "space_group": "I4_1/amd", "lattice_lengths_A": [7.159, 7.159, 6.317], "face": "(110)", "cells_in_the_ending": 1, "outer_planes_before_relaxing": "O₂, GdV at 0.9 Å, O₂ at 1.9 Å, O₂ at 2.5 Å", "on_the_relaxed_bare_face": "each element's outermost atom lies at a depth of 0.0 Å for O, 0.9 Å for V and 1.1 Å for Gd", "hse06_gap_eV": 4.46, "r2scan_rvv10_gap_without_spin_orbit_coupling_eV": 3.31, "spin_orbit_coupling_included": true, "bare_ionisation_energy_eV": 8.73, "bare_electron_affinity_eV": 4.27}, "film": {"formula": "Ti3AlC2", "space_group": "P6_3/mmc", "lattice_lengths_A": [3.067, 3.067, 18.604], "face": "(0001)", "cells_in_the_ending": 1, "outer_planes_before_relaxing": "Ti, C at 1.1 Å, Ti at 2.4 Å", "on_the_relaxed_bare_face": "each element's outermost atom lies at a depth of 0.0 Å for Ti, 1.0 Å for C and 7.0 Å for Al", "note": "The lattice lengths are the unstrained crystal's, and the bare levels the strained film's.", "bare_work_function_eV": 4.83}, "fit": "4 cells of Ti₃AlC₂(0001) on 1 of GdVO₄(110), with [2-1-10] along [1-1-1], in 32.0 Å² and 96 atoms; the film is strained by +3.0% and −4.7% in the plane and +0.8% along its normal", "values": {"electron_barrier_eV": 0.55, "hole_barrier_eV": 3.91, "work_of_separation_J_per_m2": 2.8, "shortest_distance_across_A": 2.06, "interface_dipole_eV": 0.01}, "standard_errors": {"electron_barrier_eV": 0.2, "hole_barrier_eV": 0.2, "interface_dipole_eV": 0.2}, "definitions": {"electron_barrier_eV": "The substrate's conduction edge less the Fermi level.", "hole_barrier_eV": "The Fermi level less the substrate's valence edge.", "work_of_separation_J_per_m2": "The energy to part the interface into two relaxed slabs, with the film still strained.", "shortest_distance_across_A": "The shortest distance between an atom of the substrate and one of the film.", "interface_dipole_eV": "How far joining raises the film's levels against the substrate's, from where a common vacuum level puts them.", "standard_errors": "Rough allowances for tied endings, a field in a slab, charge in r²SCAN's bands or a semimetal's gap on the k-mesh. They aren't statistical, and leave out the method's own error."}, "search": ["the learned potential PET-MAD, with D3's dispersion, relaxed 32 placings of 2 pairs of endings, and has a work of separation of 3.12 J/m² for this one", "GdVO₄ ends, before relaxing and in one cell of its face, in O₂, GdV at 0.9 Å, O₂ at 1.9 Å, O₂ at 2.5 Å", "Ti₃AlC₂ ends, before relaxing and in one cell of its face, in Ti, C at 1.1 Å, Ti at 2.4 Å", "the potential has no spin, and was given Y in place of Gd"], "other_endings": [], "bonding": "shortest distance across 2.06 Å (Ti–O, the film's atom first); contacts within 1.17 times their covalent radii and 0.7 Å of both atoms' shortest: Ti–O 18.8 per nm² at 2.06–2.28 Å", "structure": {"cell_A": [[5.967, 0.0, 0.0], [-2.623, 5.359, 0.0], [0.0, 0.0, 51.2]], "symbols": "O O Gd V O O O O Gd V O O O O Gd V O O O O Gd V O O O O Gd V O O O O Gd V O O O O Gd V O O O O Gd V O O Al Ti C Ti C Ti Al Ti C Ti C Ti Al Ti C Ti C Ti Al Ti C Ti C Ti Al Ti C Ti C Ti Al Ti C Ti C Ti Al Ti C Ti C Ti Al Ti C Ti C Ti", "substrate_atoms": 48, "positions_from_the_learned_potential_A": [[4.64, 1.23, 6.87], [-1.29, 4.13, 6.86], [2.98, 0.0, 7.96], [-1.31, 2.68, 7.73], [3.22, 2.31, 8.68], [0.12, 3.05, 8.69], [1.38, 0.43, 9.43], [1.96, 4.94, 9.43], [1.67, 2.68, 10.29], [-0.0, 0.0, 10.34], [-0.2, 1.41, 11.26], [3.54, 3.94, 11.26], [0.55, 3.94, 11.89], [2.79, 1.42, 11.89], [-1.31, 2.68, 12.82], [2.98, -0.0, 12.82], [-1.01, 4.93, 13.75], [4.35, 0.43, 13.75], [3.04, 3.11, 14.42], [0.3, 2.25, 14.42], [0.0, 0.0, 15.35], [1.67, 2.68, 15.35], [1.46, 4.1, 16.28], [1.88, 1.26, 16.28], [4.87, 1.26, 16.95], [-1.52, 4.1, 16.95], [2.98, -0.0, 17.88], [-1.31, 2.68, 17.88], [3.29, 2.25, 18.81], [0.06, 3.11, 18.81], [1.37, 0.43, 19.48], [1.98, 4.93, 19.48], [1.67, 2.68, 20.41], [0.0, -0.0, 20.41], [-0.2, 1.42, 21.36], [3.55, 3.95, 21.37], [0.57, 3.94, 21.98], [2.75, 1.43, 21.99], [-1.3, 2.68, 22.91], [2.97, 0.0, 22.87], [-0.93, 4.86, 23.89], [4.3, 0.5, 23.83], [3.06, 3.17, 24.53], [0.38, 2.12, 24.53], [3.3, 5.3, 25.12], [1.68, 2.65, 25.54], [1.58, 4.29, 26.56], [2.88, 1.72, 26.73], [-0.11, 1.76, 44.34], [1.36, 0.85, 42.1], [3.17, 5.3, 41.0], [-0.05, 1.73, 39.71], [1.39, 0.83, 38.41], [3.19, 5.29, 37.32], [-0.02, 1.71, 35.03], [3.19, 5.29, 32.73], [1.38, 0.83, 31.66], [-0.07, 1.72, 30.34], [3.16, 5.31, 29.07], [1.38, 0.93, 27.97], [2.88, 1.76, 44.34], [4.34, 0.85, 42.1], [0.18, 5.3, 41.0], [2.93, 1.73, 39.71], [4.37, 0.83, 38.41], [0.21, 5.29, 37.32], [2.97, 1.71, 35.03], [0.21, 5.29, 32.73], [4.36, 0.84, 31.66], [2.94, 1.73, 30.37], [0.17, 5.31, 29.07], [4.27, 0.81, 27.92], [-1.42, 4.44, 44.34], [0.05, 3.53, 42.1], [4.48, 2.62, 41.0], [-1.36, 4.41, 39.71], [0.07, 3.51, 38.41], [4.51, 2.61, 37.32], [-1.33, 4.39, 35.03], [4.5, 2.61, 32.73], [0.07, 3.51, 31.66], [-1.37, 4.4, 30.33], [4.5, 2.61, 29.03], [0.09, 3.59, 27.94], [1.56, 4.44, 44.34], [3.03, 3.53, 42.1], [1.5, 2.62, 41.0], [1.62, 4.41, 39.71], [3.06, 3.51, 38.41], [1.52, 2.61, 37.32], [1.65, 4.39, 35.03], [1.52, 2.61, 32.73], [3.06, 3.51, 31.66], [1.63, 4.42, 30.37], [1.47, 2.65, 29.09], [3.0, 3.47, 27.98]], "relaxed_positions_A": [[4.64, 1.23, 6.87], [-1.29, 4.13, 6.86], [2.98, 0.0, 7.96], [-1.31, 2.68, 7.73], [3.22, 2.31, 8.68], [0.12, 3.05, 8.69], [1.38, 0.43, 9.43], [1.96, 4.94, 9.43], [1.67, 2.68, 10.29], [-0.0, 0.0, 10.34], [-0.2, 1.41, 11.26], [3.54, 3.94, 11.26], [0.55, 3.94, 11.89], [2.79, 1.42, 11.89], [-1.31, 2.68, 12.82], [2.98, 0.0, 12.82], [-1.01, 4.93, 13.75], [4.35, 0.43, 13.75], [3.04, 3.11, 14.42], [0.3, 2.25, 14.42], [0.0, 0.0, 15.35], [1.67, 2.68, 15.35], [1.46, 4.1, 16.28], [1.88, 1.26, 16.28], [4.87, 1.26, 16.95], [-1.52, 4.1, 16.95], [2.98, 0.0, 17.88], [-1.31, 2.68, 17.88], [3.29, 2.25, 18.81], [0.06, 3.11, 18.81], [1.37, 0.43, 19.48], [1.98, 4.93, 19.48], [1.67, 2.68, 20.41], [0.0, 0.0, 20.41], [-0.22, 1.41, 21.35], [3.56, 3.95, 21.36], [0.57, 3.94, 21.98], [2.75, 1.42, 21.98], [-1.32, 2.68, 23.0], [2.98, 0.0, 22.88], [-0.93, 4.88, 23.9], [4.32, 0.48, 23.82], [3.05, 3.14, 24.59], [0.41, 2.12, 24.6], [3.28, 5.25, 25.19], [1.66, 2.6, 25.69], [1.63, 4.29, 26.7], [2.88, 1.7, 26.82], [-0.06, 1.75, 44.43], [1.4, 0.83, 42.18], [3.21, 5.29, 41.09], [-0.01, 1.71, 39.8], [1.43, 0.82, 38.5], [3.24, 5.27, 37.41], [0.03, 1.69, 35.12], [3.24, 5.27, 32.82], [1.42, 0.82, 31.74], [-0.02, 1.7, 30.42], [3.21, 5.29, 29.13], [1.43, 0.89, 28.06], [2.92, 1.75, 44.43], [4.39, 0.83, 42.18], [0.23, 5.29, 41.09], [2.98, 1.71, 39.8], [4.41, 0.82, 38.5], [0.25, 5.27, 37.41], [3.01, 1.69, 35.12], [0.25, 5.27, 32.82], [4.41, 0.82, 31.74], [2.98, 1.71, 30.45], [0.23, 5.29, 29.16], [4.3, 0.79, 28.01], [-1.38, 4.43, 44.43], [0.09, 3.51, 42.18], [4.52, 2.61, 41.09], [-1.32, 4.39, 39.8], [0.12, 3.5, 38.5], [4.55, 2.59, 37.41], [-1.29, 4.37, 35.12], [4.55, 2.59, 32.82], [0.11, 3.5, 31.74], [-1.33, 4.39, 30.42], [4.55, 2.59, 29.12], [0.14, 3.54, 28.04], [1.61, 4.43, 44.43], [3.08, 3.51, 42.18], [1.54, 2.61, 41.09], [1.66, 4.39, 39.8], [3.1, 3.5, 38.5], [1.57, 2.59, 37.41], [1.7, 4.37, 35.12], [1.56, 2.59, 32.82], [3.1, 3.5, 31.74], [1.67, 4.4, 30.45], [1.54, 2.63, 29.19], [3.08, 3.48, 28.08]], "largest_force_eV_per_A": 0.064}, "notes_on_the_results": {"warnings": ["The Fermi level has reached r²SCAN's own conduction band, whose carriers hold it back, so the barriers are less sure. The edges are read just behind the relaxed atoms."]}, "run_times": ["structure search with the learned potential PET-MAD and D3 (96 atoms): 241 s on 16 vCPUs (AMD EPYC).", "r²SCAN+rVV10 potentials and edges of a bulk crystal in our DFT code (12 atoms): 6 s on 16 vCPUs (AMD EPYC).", "HSE06 band edges of a bulk crystal in our DFT code (12 atoms): 31 s on 16 vCPUs (AMD EPYC).", "r²SCAN+rVV10 relaxation of a slab in our DFT code, 2 runs (48 to 96 atoms): 212 to 2,407 s each on 16 vCPUs (Intel Xeon).", "r²SCAN+rVV10 single point of a slab in our DFT code, 2 runs (48 to 96 atoms): 363 to 1,480 s each on 16 vCPUs (Intel Xeon).", "r²SCAN+rVV10 relaxation of a slab in our DFT code (48 atoms): 96 s on 16 vCPUs (Intel Xeon).", "r²SCAN+rVV10 single point of a slab in our DFT code (48 atoms): 53 s on 16 vCPUs (Intel Xeon)."]}